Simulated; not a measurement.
{"formula": "AuAlSe2", "space_group": "Ibam", "property": "phonon spectrum", "method": {"name": "harmonic phonons by finite displacements in r²SCAN+rVV10", "program": "The DFT code for the forces and phonopy 4.13 for the interpolation, with our own scripts for the force constants and sums", "known_error": "In our tests of r²SCAN on insulators without moments, the highest optical frequency at Γ, without any longitudinal shift, was typically 1.3% from the measured one (91 crystals) and the entropy at 298 K 1.2% (62), with nine in ten within about 6 and 4%, but one soft polar mode was 30% too low."}, "notes": ["The force constants are from frozen waves at 5 distinct wavevectors, on a superlattice that is at least 12 Å across.", "The LO–TO splitting is from Born charges and ε∞ found by perturbation theory with r²SCAN.", "The sums over the modes are given whether or not the crystal survives to each temperature, and leave out anharmonicity and thermal expansion.", "An instability between the calculated wavevectors could be missed, as could a weak one to a uniform strain.", "The Debye temperature is that of a Debye spectrum with the same mean frequency, and can lie far from the usual one, which rests on the sound waves.", "The dispersion's lines are in the reciprocal axes of the conventional cell, and run from Γ up to the wave that doubles the primitive cell. A point with * is interpolated, which is least sure for the lowest branches, and can make a real mode imaginary. At ζ = 0 the longitudinal modes have their shift for that direction.", "Wavevectors q are in the reciprocal axes of the conventional cell. After ≡ comes the shortest equivalent one.", "The values leave out spin–orbit coupling.", "The remaining notes are on the crystal's structure and ground state.", "The gap in r²SCAN+rVV10 is typically 20 to 30% too narrow, by our tests.", "With spin–orbit coupling a gap in r²SCAN+rVV10 is usually too narrow, so it needn't be nearer the real one than the gap without."], "caution": "Some of these results are doubtful; see the notes after them.", "values": {"has_imaginary_modes": false, "highest_frequency_cm-1": 442, "optical_frequencies_at_gamma_cm-1": [48, 58, 65, 65, 74, 93, 105, 105, 157, 173, 183, 191, 212, 221, 225, 279, 311, 335, 342, 372, 426], "frequencies_at_zone_boundary_cm-1": {"q = (1/2, 1/2, 0)": [29, 45, 46, 48, 52, 52, 54, 61, 88, 90, 113, 164, 172, 190, 196, 206, 217, 227, 278, 313, 334, 366, 387, 424], "q = (0, 0, 1) ≡ (0, 1, 0)": [30, 35, 38, 43, 62, 65, 75, 78, 78, 97, 113, 156, 180, 185, 186, 214, 220, 224, 277, 311, 335, 355, 382, 442], "q = (0, 1/2, 1/2)": [33, 33, 46, 46, 52, 52, 76, 76, 106, 106, 116, 116, 179, 179, 204, 204, 224, 224, 295, 295, 364, 364, 398, 398], "q = (1/2, 0, 1/2)": [40, 40, 47, 47, 51, 51, 66, 66, 106, 106, 110, 110, 192, 192, 197, 197, 223, 223, 296, 296, 375, 375, 387, 387]}, "dispersion_cm-1": {"(ζ, 0, 0)": {"ζ = 0": [0, 0, 0, 48, 58, 65, 65, 74, 93, 105, 105, 157, 173, 183, 191, 212, 224, 225, 279, 311, 335, 372, 375, 426], "ζ = 1/4*": [22, 22, 37, 48, 55, 60, 61, 63, 93, 95, 109, 161, 171, 185, 193, 210, 222, 225, 279, 312, 334, 375, 377, 424], "ζ = 1/2*": [29, 43, 47, 48, 49, 52, 54, 61, 89, 93, 112, 164, 170, 189, 196, 206, 217, 227, 278, 313, 334, 371, 383, 424], "ζ = 3/4*": [34, 35, 40, 45, 55, 63, 63, 67, 88, 104, 105, 161, 176, 189, 189, 208, 219, 227, 277, 312, 335, 362, 383, 435], "ζ = 1": [30, 35, 38, 43, 62, 65, 75, 78, 78, 97, 113, 156, 180, 185, 186, 214, 220, 224, 277, 311, 335, 355, 382, 442]}, "(0, ζ, 0)": {"ζ = 0": [0, 0, 0, 48, 58, 65, 65, 74, 93, 105, 105, 157, 173, 183, 191, 212, 221, 226, 279, 311, 335, 342, 382, 426], "ζ = 1/4*": [12, 16, 16, 47, 59, 65, 66, 74, 90, 104, 106, 156, 175, 183, 189, 211, 222, 225, 278, 311, 335, 344, 382, 429], "ζ = 1/2*": [22, 28, 29, 46, 60, 65, 70, 74, 83, 102, 109, 156, 178, 185, 187, 211, 223, 224, 278, 311, 335, 349, 382, 434], "ζ = 3/4*": [28, 34, 36, 44, 61, 65, 74, 75, 79, 99, 112, 156, 180, 185, 185, 213, 222, 224, 277, 311, 335, 353, 382, 439], "ζ = 1": [30, 35, 38, 43, 62, 65, 75, 78, 78, 97, 113, 156, 180, 185, 186, 214, 220, 224, 277, 311, 335, 355, 382, 442]}, "(0, 0, ζ)": {"ζ = 0": [0, 0, 0, 48, 58, 65, 65, 74, 93, 105, 105, 157, 173, 183, 191, 212, 221, 225, 279, 311, 342, 372, 378, 426], "ζ = 1/4*": [18, 19, 38, 45, 59, 61, 73, 81, 82, 105, 109, 138, 178, 181, 198, 209, 221, 225, 284, 306, 350, 370, 386, 416], "ζ = 1/2*": [29, 34, 44, 50, 52, 52, 72, 80, 105, 108, 108, 121, 176, 182, 203, 207, 221, 225, 294, 296, 364, 365, 389, 408], "ζ = 3/4*": [36, 38, 40, 40, 55, 61, 72, 81, 85, 102, 109, 149, 173, 185, 194, 212, 221, 225, 282, 307, 354, 357, 377, 431], "ζ = 1": [30, 35, 38, 43, 62, 65, 75, 78, 78, 97, 113, 156, 180, 185, 186, 214, 220, 224, 277, 311, 335, 355, 382, 442]}}, "density_of_states": {"bin_width_cm-1": 25, "percent_of_modes": [1, 15, 16, 6, 9, 2, 2, 11, 11, 2, 0, 5, 4, 2, 6, 5, 3, 1]}, "mean_frequency_cm-1": 174, "mean_frequency_by_element_cm-1": {"Au": 72, "Al": 306, "Se": 159}, "debye_temperature_of_the_mean_frequency_K": 333, "widest_gap_cm-1": 49, "branch_groups": [{"branches": 18, "range_cm-1": [0, 228], "kinetic_energy_percent": {"Se": 61, "Au": 33}}, {"branches": 2, "range_cm-1": [277, 313], "kinetic_energy_percent": {"Al": 80, "Se": 20}}, {"branches": 4, "range_cm-1": [334, 442], "kinetic_energy_percent": {"Al": 83, "Se": 17}}], "zero_point_energy_meV_per_atom": 32.3, "vibrational_free_energy_meV_per_atom": {"50 K": 31, "100 K": 25, "200 K": 1, "298 K": -33, "600 K": -180, "1000 K": -434}, "vibrational_entropy_J_per_K_mol_atoms": {"50 K": 7.3, "100 K": 16.0, "200 K": 28.9, "298 K": 37.7, "600 K": 54.4, "1000 K": 67.0}, "isochoric_heat_capacity_J_per_K_mol_atoms": {"50 K": 9.6, "100 K": 15.6, "200 K": 21.2, "298 K": 23.0, "600 K": 24.4, "1000 K": 24.8}, "isochoric_specific_heat_at_298_K_J_per_g_K": 0.241, "mean_on_site_force_constant_N_per_m": {"Au": 101, "Al": 168, "Se": 151}, "rms_displacement_along_one_axis_at_298_K_Å": {"Au": 0.136, "Al": 0.116, "Se": 0.117}, "rms_displacement_along_one_axis_at_0_K_Å": {"Au": 0.042, "Al": 0.054, "Se": 0.045}, "rms_displacement_by_axis_at_298_K_Å": {"Au": {"a": 0.117, "b": 0.157, "c": 0.131}, "Al": {"a": 0.116, "b": 0.135, "c": 0.094}, "Se": {"a": 0.113, "b": 0.126, "c": 0.112}}}, "structure": {"cell": {"a": 6.598, "b": 9.407, "c": 6.189}, "sites": [["Au", "4c", 0, 0, 0], ["Al", "4b", 0.5, 0, 0.25], ["Se", "8j", 0.1911, 0.3551, 0]], "relaxed_in": "r²SCAN+rVV10", "starting_structure": "a guess, made by putting other elements into another crystal's structure, and relaxing or resizing it with learned potentials"}, "ground_state": {"method": "r²SCAN+rVV10", "program": "dft", "energy_above_hull_meV_per_atom": 1, "magnetic_order": "none"}, "notes_on_the_results": {"notes": ["The optical frequencies at Γ are without the shift of the longitudinal modes, which takes none above the highest.", "The zone's boundary is listed only where a wave doubles the cell. The softest mode there has 69% of its kinetic energy on Au and 31% on Se. Au moves furthest.", "The displacements are rough, since they rest on long waves that slide layers, chains or molecules past one another.", "The remaining notes are on the crystal's structure and ground state.", "Only estimates put some other structures of this formula higher, so one may still be lower. They rest partly on a stored DFT result in the DFT code's r²SCAN+D4, shifted by a fit to the scale of the DFT code's r²SCAN+rVV10, and partly on a structure that a learned potential relaxed, and DFT didn't."]}, "run_times": {"this_property": ["r²SCAN+rVV10 single point, 11 runs (8 atoms, 128 k-points): 15 to 33 s each on 4 vCPUs (AMD EPYC), summing to 4.8 min.", "r²SCAN+rVV10 single point, 26 runs (16 atoms, 64 k-points): 13 to 20 s each on 16 vCPUs (AMD EPYC), summing to 7.0 min.", "r²SCAN DFPT permittivity and Born charges with their ground state (8 atoms, 72 k-points, further k-points of its own for the field's response): 27 s on 16 vCPUs (AMD EPYC).", "phonopy, phonon spectrum and thermal properties from given force constants (8 atoms): 3 s on 4 vCPUs (AMD EPYC).", "phonopy, phonon density of states from given force constants (8 atoms): 2 s on 4 vCPUs (AMD EPYC).", "phonopy, phonon dispersion from given force constants (8 atoms): 2 s on 4 vCPUs (AMD EPYC).", "Together these used 2.3 vCPU-hours."]}}